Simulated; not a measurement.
{"series": "The 180° wall on (100), with the tetragonal pattern kept and the polar layers in register, moving so that each oxygen stays within its own tetrahedron of cations, in HfO₂, on its own relaxed lattice, with a defect at (0.25, 0.75, 0.25) of the non-polar parent's cell, in a supercell of 192 sites", "what_changes": "the defect", "about": "These values are gathered from the members' own records, and the series may have further members that aren't given here. A pair of members is compared in the methods that have both. The methods disagree on it if two put it in opposite orders, each by more than any stated margin, and it's otherwise too close to tell if one is within that margin. Signs are counted likewise. A percentage is null where the mean size is within the margin. Agreement between methods doesn't show that they're right.", "quantities": [{"quantity": "the defect's binding energy to the wall, in eV", "methods_and_checks": ["Plane-wave PAW DFT at 0 K in the DFT code. The structures are r²SCAN+rVV10's, and the other methods are single points on those, scaled to their own lattices. No measured binding energy was found. In cells of 1.5 to 2.25 times the area, those of 54 cases in wurtzites changed on average by 7% of their mean size (one more took another form), three in PbTiO₃ by 27% and nine in HfO₂ by 23%."], "members": [{"member": "N in place of O, with a charge of −1", "note": "A free wall's step shifts one domain by 0.7 Å against the other. The fixed cell hinders that, which favours places midway through a step. The clean barrier in this cell is 12% below that of the same wall in its narrowest cell, for equal areas.", "r²SCAN+rVV10": 0.071, "r²SCAN": 0.06, "PBEsol": 0.065, "LDA": 0.081, "HSE06": 0.073}, {"member": "a proton bound to O, with a charge of +1", "note": "In 1 of the 13 states, which are marked below, the proton is hopping between two oxygens. Their energies include that hop, so no binding, barrier or difference between the domains is given that would rest on them. A free wall's step shifts one domain by 0.7 Å against the other. The fixed cell hinders that, which favours places midway through a step. The clean barrier in this cell is 12% below that of the same wall in its narrowest cell, for equal areas.", "r²SCAN+rVV10": 0.007, "r²SCAN": 0.003, "PBEsol": 0.01, "LDA": 0.016, "HSE06": 0.005}, {"member": "a vacancy of O, neutral", "note": "A free wall's step shifts one domain by 0.7 Å against the other. The fixed cell hinders that, which favours places midway through a step. The clean barrier in this cell is 12% below that of the same wall in its narrowest cell, for equal areas.", "r²SCAN+rVV10": 0.116, "r²SCAN": 0.109, "PBEsol": 0.084, "LDA": 0.081, "HSE06": 0.098}, {"member": "a vacancy of O, with a charge of +1", "note": "From 1 of its places all or part of the flat wall leant or moved, as it relaxed or in the search for lower forms. A free wall's step shifts one domain by 0.7 Å against the other. The fixed cell hinders that, which favours places midway through a step. The clean barrier in this cell is 12% below that of the same wall in its narrowest cell, for equal areas.", "r²SCAN+rVV10": 0.254, "r²SCAN": 0.211, "PBEsol": 0.195, "LDA": 0.227, "HSE06": 0.202}, {"member": "a vacancy of O, with a charge of +2", "note": "In 1 of the 7 relaxed structures, which are marked below, a host atom lies over 1 Å from its place in the clean cell, so the defect has changed its form there. Any value that rests on them includes that change, which in so narrow a cell can take in a whole layer of oxygen. Such a layer can be half reversed, so the wall's stated distances are then only nominal, a lower form at one place may have been refused as another's, and one step's barrier isn't like for like with other defects'. From 4 of its places all or part of the flat wall leant or moved, as it relaxed or in the search for lower forms. A free wall's step shifts one domain by 0.7 Å against the other. The fixed cell hinders that, which favours places midway through a step. The clean barrier in this cell is 12% below that of the same wall in its narrowest cell, for equal areas. At its lowest place the wall is partway through a step. Holding it there costs more for a larger area, so the binding depends on the defects' spacing.", "r²SCAN+rVV10": 0.691, "r²SCAN": 0.584, "PBEsol": 0.565, "LDA": 0.649, "HSE06": 0.523}], "agreement": {"margin": 0.02, "all methods": {"on_each_member's_sign": {"agree": 4, "disagree": 0, "too_close_to_tell": 1}, "on_each_pair's_order": {"agree": 9, "disagree": 0, "too_close_to_tell": 1}}, "r²SCAN against r²SCAN+rVV10": {"on_each_member's_sign": {"agree": 4, "disagree": 0, "too_close_to_tell": 1}, "on_each_pair's_order": {"agree": 10, "disagree": 0}, "mean_difference": -0.0344, "mean_absolute_difference_as_percent_of_the_mean_size": 15.1, "mean_absolute_difference_in_changes_between_members_as_percent_of_their_mean_size": 15.6}, "PBEsol against r²SCAN+rVV10": {"on_each_member's_sign": {"agree": 4, "disagree": 0, "too_close_to_tell": 1}, "on_each_pair's_order": {"agree": 9, "disagree": 0, "too_close_to_tell": 1}, "mean_difference": -0.044, "mean_absolute_difference_as_percent_of_the_mean_size": 19.8, "mean_absolute_difference_in_changes_between_members_as_percent_of_their_mean_size": 20.1}, "LDA against r²SCAN+rVV10": {"on_each_member's_sign": {"agree": 4, "disagree": 0, "too_close_to_tell": 1}, "on_each_pair's_order": {"agree": 9, "disagree": 0, "too_close_to_tell": 1}, "mean_difference": -0.017, "mean_absolute_difference_as_percent_of_the_mean_size": 10.8, "mean_absolute_difference_in_changes_between_members_as_percent_of_their_mean_size": 9.5}, "HSE06 against r²SCAN+rVV10": {"on_each_member's_sign": {"agree": 4, "disagree": 0, "too_close_to_tell": 1}, "on_each_pair's_order": {"agree": 10, "disagree": 0}, "mean_difference": -0.0476, "mean_absolute_difference_as_percent_of_the_mean_size": 21.2, "mean_absolute_difference_in_changes_between_members_as_percent_of_their_mean_size": 25.1}}}, {"quantity": "the barrier of the step through the defect, as the mean of its two directions, less the clean wall's, in eV", "methods_and_checks": ["Plane-wave PAW DFT at 0 K in the DFT code. The structures are r²SCAN+rVV10's, and the other methods are single points on those, scaled to their own lattices. These barriers are for a periodic cell, and none has been checked against a measurement. In AlN eight defects' effects on one changed by 100% of their mean size, on average, in a cell of twice the area."], "members": [{"member": "N in place of O, with a charge of −1", "note": "A free wall's step shifts one domain by 0.7 Å against the other. The fixed cell hinders that, which favours places midway through a step. The clean barrier in this cell is 12% below that of the same wall in its narrowest cell, for equal areas. Switching carries the defect along, and a wall that leaves it behind wasn't calculated.", "r²SCAN+rVV10": -0.005, "r²SCAN": -0.016, "PBEsol": -0.018, "LDA": -0.005, "HSE06": -0.037}, {"member": "a vacancy of O, neutral", "note": "A free wall's step shifts one domain by 0.7 Å against the other. The fixed cell hinders that, which favours places midway through a step. The clean barrier in this cell is 12% below that of the same wall in its narrowest cell, for equal areas. Switching carries the defect along, and a wall that leaves it behind wasn't calculated.", "r²SCAN+rVV10": -0.229, "r²SCAN": -0.216, "PBEsol": -0.224, "LDA": -0.239, "HSE06": -0.205}, {"member": "a vacancy of O, with a charge of +1", "note": "From 1 of its places all or part of the flat wall leant or moved, as it relaxed or in the search for lower forms. A free wall's step shifts one domain by 0.7 Å against the other. The fixed cell hinders that, which favours places midway through a step. The clean barrier in this cell is 12% below that of the same wall in its narrowest cell, for equal areas. Switching carries the defect along, and a wall that leaves it behind wasn't calculated.", "r²SCAN+rVV10": -0.237, "r²SCAN": -0.222, "PBEsol": -0.23, "LDA": -0.252, "HSE06": -0.209}], "agreement": {"margin": 0.02, "all methods": {"on_each_member's_sign": {"agree": 2, "disagree": 0, "too_close_to_tell": 1}, "on_each_pair's_order": {"agree": 2, "disagree": 0, "too_close_to_tell": 1}}, "r²SCAN against r²SCAN+rVV10": {"on_each_member's_sign": {"agree": 2, "disagree": 0, "too_close_to_tell": 1}, "on_each_pair's_order": {"agree": 2, "disagree": 0, "too_close_to_tell": 1}, "mean_difference": 0.00567, "mean_absolute_difference_as_percent_of_the_mean_size": 8.3, "mean_absolute_difference_in_changes_between_members_as_percent_of_their_mean_size": 11.2}, "PBEsol against r²SCAN+rVV10": {"on_each_member's_sign": {"agree": 2, "disagree": 0, "too_close_to_tell": 1}, "on_each_pair's_order": {"agree": 2, "disagree": 0, "too_close_to_tell": 1}, "mean_difference": -0.000333, "mean_absolute_difference_as_percent_of_the_mean_size": 5.3, "mean_absolute_difference_in_changes_between_members_as_percent_of_their_mean_size": 8.6}, "LDA against r²SCAN+rVV10": {"on_each_member's_sign": {"agree": 2, "disagree": 0, "too_close_to_tell": 1}, "on_each_pair's_order": {"agree": 2, "disagree": 0, "too_close_to_tell": 1}, "mean_difference": -0.00833, "mean_absolute_difference_as_percent_of_the_mean_size": 5.3, "mean_absolute_difference_in_changes_between_members_as_percent_of_their_mean_size": 6.5}, "HSE06 against r²SCAN+rVV10": {"on_each_member's_sign": {"agree": 2, "disagree": 0, "too_close_to_tell": 1}, "on_each_pair's_order": {"agree": 2, "disagree": 0, "too_close_to_tell": 1}, "mean_difference": 0.00667, "mean_absolute_difference_as_percent_of_the_mean_size": 17.8, "mean_absolute_difference_in_changes_between_members_as_percent_of_their_mean_size": 25.9}}}, {"quantity": "the highest climb to pass the defect, in the harder direction, less the clean wall's barrier, in eV", "methods_and_checks": ["Plane-wave PAW DFT at 0 K in the DFT code. The structures are r²SCAN+rVV10's, and the other methods are single points on those, scaled to their own lattices. These barriers are for a periodic cell, and none has been checked against a measurement. In AlN eight defects' effects on one changed by 100% of their mean size, on average, in a cell of twice the area."], "members": [{"member": "N in place of O, with a charge of −1", "note": "A free wall's step shifts one domain by 0.7 Å against the other. The fixed cell hinders that, which favours places midway through a step. The clean barrier in this cell is 12% below that of the same wall in its narrowest cell, for equal areas. Switching carries the defect along, and a wall that leaves it behind wasn't calculated.", "r²SCAN+rVV10": 0.083, "r²SCAN": 0.066, "PBEsol": 0.075, "LDA": 0.098, "HSE06": 0.078}, {"member": "a vacancy of O, neutral", "note": "A free wall's step shifts one domain by 0.7 Å against the other. The fixed cell hinders that, which favours places midway through a step. The clean barrier in this cell is 12% below that of the same wall in its narrowest cell, for equal areas. Switching carries the defect along, and a wall that leaves it behind wasn't calculated.", "r²SCAN+rVV10": 0.138, "r²SCAN": 0.127, "PBEsol": 0.105, "LDA": 0.107, "HSE06": 0.114}, {"member": "a vacancy of O, with a charge of +1", "note": "From 1 of its places all or part of the flat wall leant or moved, as it relaxed or in the search for lower forms. A free wall's step shifts one domain by 0.7 Å against the other. The fixed cell hinders that, which favours places midway through a step. The clean barrier in this cell is 12% below that of the same wall in its narrowest cell, for equal areas. Switching carries the defect along, and a wall that leaves it behind wasn't calculated.", "r²SCAN+rVV10": 0.258, "r²SCAN": 0.215, "PBEsol": 0.199, "LDA": 0.23, "HSE06": 0.207}, {"member": "a vacancy of O, with a charge of +2", "note": "In 1 of the 7 relaxed structures, which are marked below, a host atom lies over 1 Å from its place in the clean cell, so the defect has changed its form there. Any value that rests on them includes that change, which in so narrow a cell can take in a whole layer of oxygen. Such a layer can be half reversed, so the wall's stated distances are then only nominal, a lower form at one place may have been refused as another's, and one step's barrier isn't like for like with other defects'. From 4 of its places all or part of the flat wall leant or moved, as it relaxed or in the search for lower forms. A free wall's step shifts one domain by 0.7 Å against the other. The fixed cell hinders that, which favours places midway through a step. The clean barrier in this cell is 12% below that of the same wall in its narrowest cell, for equal areas. At its lowest place the wall is partway through a step. Holding it there costs more for a larger area, so the binding depends on the defects' spacing. Band 4 has a well on its way. Between its images the highest climbs, upwards and downwards, are 0.49 and 0.13 eV in r²SCAN+rVV10, while the other values count only its top and its ends. Switching carries the defect along, and a wall that leaves it behind wasn't calculated.", "r²SCAN+rVV10": 0.699, "r²SCAN": 0.592, "PBEsol": 0.572, "LDA": 0.656, "HSE06": 0.531}], "agreement": {"margin": 0.02, "all methods": {"on_each_member's_sign": {"agree": 4, "disagree": 0}, "on_each_pair's_order": {"agree": 5, "disagree": 0, "too_close_to_tell": 1}}, "r²SCAN against r²SCAN+rVV10": {"on_each_member's_sign": {"agree": 4, "disagree": 0}, "on_each_pair's_order": {"agree": 6, "disagree": 0}, "mean_difference": -0.0445, "mean_absolute_difference_as_percent_of_the_mean_size": 15.1, "mean_absolute_difference_in_changes_between_members_as_percent_of_their_mean_size": 16.0}, "PBEsol against r²SCAN+rVV10": {"on_each_member's_sign": {"agree": 4, "disagree": 0}, "on_each_pair's_order": {"agree": 6, "disagree": 0}, "mean_difference": -0.0568, "mean_absolute_difference_as_percent_of_the_mean_size": 19.3, "mean_absolute_difference_in_changes_between_members_as_percent_of_their_mean_size": 19.5}, "LDA against r²SCAN+rVV10": {"on_each_member's_sign": {"agree": 4, "disagree": 0}, "on_each_pair's_order": {"agree": 5, "disagree": 0, "too_close_to_tell": 1}, "mean_difference": -0.0217, "mean_absolute_difference_as_percent_of_the_mean_size": 9.9, "mean_absolute_difference_in_changes_between_members_as_percent_of_their_mean_size": 9.0}, "HSE06 against r²SCAN+rVV10": {"on_each_member's_sign": {"agree": 4, "disagree": 0}, "on_each_pair's_order": {"agree": 6, "disagree": 0}, "mean_difference": -0.062, "mean_absolute_difference_as_percent_of_the_mean_size": 21.1, "mean_absolute_difference_in_changes_between_members_as_percent_of_their_mean_size": 26.2}}}]}